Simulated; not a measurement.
{"material": "P-3m1 MgBr₂(0001) on Fm-3m SrO(100)", "family": "junctions of semiconductors and insulators", "design": {"substrate": "SrO", "film": "MgBr2", "fit": 1}, "method": "One abrupt interface between two stoichiometric slabs in vacuum, at 0 K, with the film strained to the substrate. Indices are on the axes of each space group's standard setting. Each crystal was relaxed beforehand in r²SCAN+rVV10 in VASP. The learned potential PET-MAD ranked its faces and endings, and with D3 chose the arrangement, and but for magnetic metals and some other magnets set the film's thinning and inner displacements and each slab's far face, which DFT holds as they are. r²SCAN+rVV10 in our DFT code (PAW, 480 eV, dipole correction) relaxed up to 6 Å on each side of the interface, and the same atoms of each slab alone, for up to three pairs of endings. The values are those of the pair with the highest work of separation less the cost of its two cuts, which is the potential's less what the bare slabs gain in DFT. Band edges are those of the unstrained bulk crystals in HSE06, plus any spin–orbit shift from r²SCAN in VASP, lined up by the atoms' potentials in each slab's middle, and followed to the interface along any field there.", "check_against_measurements": {"summary": "The valence offsets were compared with published measurements on 103 pairs, whatever face was measured, and the conduction offsets on 40, many of them derived from measured gaps. They were 0.91 and 0.93 eV off (root mean square). Half of the valence offsets were within 0.38 eV, but 19 missed by over 1 eV, and the worst by 3.9 eV. Sorted afterwards, those with a face that is said to be made neutral by a partly filled plane, or with a warning of a field, did no better than predicting no change, and those with a gap of over 6 eV were about 1.2 eV off. The work and the dipole are unchecked. About a fifth of the library was added after this comparison: most of its magnets, ordered alloys and semimetals, every crystal of over 24 atoms, and those with Pr, Nd or a noble gas.", "properties": {"valence offset": {"bar": "missed, with a mean error in a change of 0.92 eV, against a bar of 0.35 and 1.76 for predicting no change", "least_change_taken_as_resolved": "0.95 eV"}, "conduction offset": {"bar": "missed, with a mean error in a change of 0.70 eV, against a bar of 0.35 and 1.42 for predicting no change", "least_change_taken_as_resolved": "0.95 eV"}}}, "known_limit": "Our DFT code often warns that a k-mesh, which is shifted off Γ, lacks the crystal's symmetry. For 107 bulk crystals with that warning, the HSE06 gaps were within 0.1 eV of VASP's. Its effect on the slabs is untested.", "warnings": ["Nothing tests how far the two crystals would react in time, or whether this interface could be grown. Other faces, endings or oxygen contents can give very different values."], "substrate": {"formula": "SrO", "space_group": "Fm-3m", "lattice_lengths_A": [5.149, 5.149, 5.149], "face": "(100)", "cells_in_the_ending": 1, "outer_planes_before_relaxing": "SrO, SrO at 2.6 Å", "on_the_relaxed_bare_face": "each element's outermost atom lies at a depth of 0.0 Å for Sr and 0.1 Å for O", "hse06_gap_eV": 4.77, "r2scan_rvv10_gap_without_spin_orbit_coupling_eV": 3.75, "spin_orbit_coupling_included": true, "bare_ionisation_energy_eV": 4.81, "bare_electron_affinity_eV": 0.04}, "film": {"formula": "MgBr2", "space_group": "P-3m1", "lattice_lengths_A": [3.824, 3.824, 6.25], "face": "(0001)", "cells_in_the_ending": 1, "outer_planes_before_relaxing": "Br, Mg at 1.5 Å, Br at 3.0 Å", "on_the_relaxed_bare_face": "each element's outermost atom lies at a depth of 0.0 Å for Br and 1.5 Å for Mg", "note": "The lattice lengths are the unstrained crystal's, and the bare levels the strained film's.", "hse06_gap_eV": 5.46, "r2scan_rvv10_gap_without_spin_orbit_coupling_eV": 5.14, "spin_orbit_coupling_included": true, "bare_ionisation_energy_eV": 7.82, "bare_electron_affinity_eV": 2.36}, "fit": "12 cells of MgBr₂(0001) on 11 of SrO(100), with [11-20] along [01-2], in 145.8 Å² and 262 atoms; the film is strained by +0.8% and −4.8% in the plane and +1.5% along its normal", "values": {"valence_offset_eV": -3.19, "conduction_offset_eV": -2.51, "work_of_separation_J_per_m2": 0.24, "shortest_distance_across_A": 3.4, "interface_dipole_eV": -0.18, "alignment": "staggered (type II), with the lower conduction edge in MgBr₂ and the higher valence edge in SrO"}, "standard_errors": {}, "definitions": {"valence_offset_eV": "The film's valence edge less the substrate's.", "conduction_offset_eV": "The film's conduction edge less the substrate's.", "work_of_separation_J_per_m2": "The energy to part the interface into two relaxed slabs, with the film still strained.", "shortest_distance_across_A": "The shortest distance between an atom of the substrate and one of the film.", "interface_dipole_eV": "How far joining raises the film's levels against the substrate's, from where a common vacuum level puts them."}, "search": ["the learned potential PET-MAD, with D3's dispersion, relaxed 32 placings, and has a work of separation of 0.44 J/m² for this one", "SrO ends, before relaxing and in one cell of its face, in SrO, SrO at 2.6 Å", "MgBr₂ ends, before relaxing and in one cell of its face, in Br, Mg at 1.5 Å, Br at 3.0 Å"], "other_endings": [], "bonding": "shortest distance across 3.40 Å (Br–Sr, the film's atom first); contacts within 1.17 times their covalent radii and 0.7 Å of both atoms' shortest: Br–Sr 4.8 per nm² at 3.40–3.68 Å", "structure": {"cell_A": [[3.641, 10.922, 0.0], [-10.922, 7.282, 0.0], [0.0, 0.0, 48.0]], "symbols": "Sr O Sr O Sr O Sr O Sr O Sr O Sr O Sr O Sr O Sr O Sr O Sr O Sr O Sr O Sr O Sr O Sr O Sr O Sr O Sr O Sr O Sr O Sr O Sr O Sr O Sr O Sr O Sr O Sr O Sr O Sr O Sr O Sr O Sr O Sr O Sr O Sr O Sr O Sr O Sr O Sr O Sr O Sr O Sr O Sr O Sr O Sr O Sr O Sr O Sr O Sr O Sr O Sr O Sr O Sr O Sr O Sr O Sr O Sr O Sr O Sr O Sr O Sr O Sr O Sr O Sr O Sr O Sr O Sr O Sr O Sr O Sr O Sr O Sr O Sr O Sr O Sr O Br Mg Br Br Mg Br Br Mg Br Br Mg Br Br Mg Br Br Mg Br Br Mg Br Br Mg Br Br Mg Br Br Mg Br Br Mg Br Br Mg Br Br Mg Br Br Mg Br Br Mg Br Br Mg Br Br Mg Br Br Mg Br Br Mg Br Br Mg Br Br Mg Br Br Mg Br Br Mg Br Br Mg Br Br Mg Br Br Mg Br Br Mg Br Br Mg Br Br Mg Br Br Mg Br Br Mg Br Br Mg Br Br Mg Br Br Mg Br Br Mg Br Br Mg Br", "substrate_atoms": 154, "positions_from_the_learned_potential_A": [[-7.28, 7.28, 6.77], [-5.46, 9.1, 6.84], [-5.46, 9.1, 9.32], [-7.28, 7.28, 9.32], [-7.28, 7.28, 11.9], [-5.46, 9.1, 11.9], [-5.46, 9.1, 14.48], [-7.28, 7.28, 14.48], [-7.28, 7.28, 17.05], [-5.46, 9.1, 17.05], [-5.46, 9.1, 19.65], [-7.28, 7.29, 19.62], [-7.28, 7.29, 22.21], [-5.45, 9.11, 22.1], [-7.28, 10.92, 6.77], [-5.46, 12.74, 6.84], [-5.46, 12.74, 9.32], [-7.28, 10.92, 9.32], [-7.28, 10.92, 11.9], [-5.46, 12.74, 11.9], [-5.46, 12.74, 14.48], [-7.28, 10.92, 14.48], [-7.28, 10.92, 17.05], [-5.46, 12.74, 17.05], [-5.46, 12.74, 19.65], [-7.28, 10.93, 19.62], [-7.28, 10.93, 22.23], [-5.44, 12.76, 22.1], [-7.28, 14.56, 6.77], [-5.46, 16.38, 6.84], [-5.46, 16.39, 9.32], [-7.28, 14.56, 9.32], [-7.28, 14.56, 11.9], [-5.46, 16.38, 11.9], [-5.46, 16.38, 14.48], [-7.28, 14.56, 14.48], [-7.28, 14.56, 17.05], [-5.46, 16.38, 17.05], [-5.46, 16.38, 19.64], [-7.28, 14.56, 19.62], [-7.28, 14.57, 22.22], [-5.46, 16.39, 22.08], [-3.64, 3.64, 6.77], [-1.82, 5.46, 6.84], [-1.82, 5.46, 9.32], [-3.64, 3.64, 9.32], [-3.64, 3.64, 11.9], [-1.82, 5.46, 11.9], [-1.82, 5.46, 14.48], [-3.64, 3.64, 14.48], [-3.64, 3.64, 17.05], [-1.82, 5.46, 17.05], [-1.82, 5.46, 19.65], [-3.64, 3.64, 19.62], [-3.64, 3.64, 22.23], [-1.83, 5.45, 22.1], [-3.64, 7.28, 6.77], [-1.82, 9.1, 6.84], [-1.82, 9.1, 9.32], [-3.64, 7.28, 9.32], [-3.64, 7.28, 11.9], [-1.82, 9.1, 11.9], [-1.82, 9.1, 14.48], [-3.64, 7.28, 14.48], [-3.64, 7.28, 17.05], [-1.82, 9.1, 17.05], [-1.82, 9.1, 19.65], [-3.64, 7.28, 19.63], [-3.64, 7.28, 22.23], [-1.81, 9.09, 22.1], [-3.64, 10.92, 6.77], [-1.82, 12.74, 6.84], [-1.82, 12.74, 9.32], [-3.64, 10.92, 9.32], [-3.64, 10.92, 11.9], [-1.82, 12.74, 11.9], [-1.82, 12.74, 14.48], [-3.64, 10.92, 14.48], [-3.64, 10.92, 17.05], [-1.82, 12.74, 17.05], [-1.82, 12.74, 19.64], [-3.64, 10.92, 19.62], [-3.63, 10.92, 22.23], [-1.8, 12.74, 22.08], [-3.64, 14.56, 6.77], [-5.46, 5.46, 6.84], [-5.46, 5.46, 9.32], [-3.64, 14.56, 9.32], [-3.64, 14.56, 11.9], [-5.46, 5.46, 11.9], [-5.46, 5.46, 14.48], [-3.64, 14.56, 14.48], [-3.64, 14.56, 17.05], [-5.46, 5.46, 17.05], [-5.46, 5.46, 19.64], [-3.64, 14.56, 19.62], [-3.64, 14.57, 22.23], [-5.47, 5.46, 22.09], [3.64, 10.92, 6.77], [-9.1, 9.1, 6.84], [-9.1, 9.1, 9.32], [-0.0, 0.0, 9.32], [0.0, 0.0, 11.9], [-9.1, 9.1, 11.9], [-9.1, 9.1, 14.48], [0.0, 0.0, 14.48], [0.0, 0.0, 17.05], [-9.1, 9.1, 17.05], [-9.1, 9.11, 19.64], [-10.92, 7.28, 19.61], [-10.92, 7.28, 22.2], [-9.09, 9.11, 22.09], [-0.0, 3.64, 6.77], [-9.1, 12.74, 6.84], [1.82, 5.46, 9.32], [-0.0, 3.64, 9.32], [-0.0, 3.64, 11.9], [1.82, 5.46, 11.9], [1.82, 5.46, 14.48], [-0.0, 3.64, 14.48], [-0.0, 3.64, 17.05], [-9.1, 12.74, 17.05], [-9.1, 12.74, 19.65], [0.01, 3.64, 19.62], [0.0, 3.64, 22.23], [-9.1, 12.75, 22.1], [-0.0, 7.28, 6.77], [1.82, 9.1, 6.84], [1.82, 9.1, 9.32], [-0.0, 7.28, 9.32], [-0.0, 7.28, 11.9], [1.82, 9.1, 11.9], [1.82, 9.1, 14.48], [-0.0, 7.28, 14.48], [-0.0, 7.28, 17.05], [1.82, 9.1, 17.05], [1.82, 9.1, 19.64], [0.0, 7.28, 19.62], [0.0, 7.28, 22.23], [1.83, 9.1, 22.09], [-0.0, 10.92, 6.77], [-1.82, 1.82, 6.84], [-1.82, 1.82, 9.32], [-0.0, 10.92, 9.32], [-0.0, 10.92, 11.9], [-1.82, 1.82, 11.9], [-1.82, 1.82, 14.48], [-0.0, 10.92, 14.48], [-0.0, 10.92, 17.05], [-1.82, 1.82, 17.05], [-1.82, 1.82, 19.64], [0.0, 10.92, 19.61], [0.01, 10.92, 22.21], [-1.81, 1.81, 22.08], [-4.16, 3.46, 41.23], [-2.56, 4.98, 39.69], [-4.59, 5.58, 38.17], [-4.21, 3.46, 34.86], [-2.61, 4.97, 33.33], [-4.64, 5.58, 31.81], [-4.33, 3.42, 28.63], [-2.74, 4.94, 27.13], [-4.75, 5.54, 25.56], [-6.58, 6.19, 41.23], [-4.98, 7.71, 39.69], [-7.02, 8.31, 38.17], [-6.64, 6.19, 34.86], [-5.03, 7.71, 33.33], [-7.07, 8.31, 31.81], [-6.75, 6.15, 28.62], [-5.15, 7.65, 27.13], [-7.19, 8.25, 25.56], [-9.01, 8.92, 41.23], [-7.41, 10.44, 39.69], [-9.45, 11.04, 38.17], [-9.07, 8.92, 34.86], [-7.46, 10.44, 33.33], [-9.5, 11.04, 31.81], [-9.19, 8.88, 28.6], [-7.59, 10.39, 27.13], [-9.62, 11.0, 25.55], [-0.52, 4.37, 41.23], [1.08, 5.89, 39.69], [-0.95, 6.49, 38.17], [-0.57, 4.37, 34.86], [1.03, 5.88, 33.33], [-1.0, 6.49, 31.81], [-0.68, 4.34, 28.6], [0.91, 5.85, 27.11], [-1.1, 6.47, 25.54], [-1.73, 10.74, 41.23], [-0.13, 12.26, 39.69], [-2.16, 12.86, 38.17], [-1.79, 10.74, 34.86], [-0.18, 12.26, 33.33], [-2.22, 12.86, 31.81], [-1.9, 10.69, 28.61], [-0.31, 12.23, 27.13], [-2.35, 12.82, 25.58], [-4.16, 13.47, 41.23], [-2.56, 14.99, 39.69], [-4.59, 15.59, 38.17], [-4.21, 13.47, 34.86], [-2.61, 14.99, 33.33], [-4.64, 15.59, 31.81], [-4.34, 13.42, 28.63], [-2.74, 14.93, 27.14], [-4.74, 15.53, 25.56], [-6.58, 16.2, 41.23], [-8.62, 6.8, 39.69], [-10.66, 7.4, 38.17], [-6.64, 16.2, 34.86], [-8.68, 6.8, 33.33], [-10.71, 7.4, 31.81], [-6.76, 16.16, 28.59], [-8.79, 6.74, 27.12], [-10.83, 7.36, 25.55], [1.91, 11.65, 41.23], [-0.13, 2.25, 39.69], [-2.16, 2.85, 38.17], [1.85, 11.65, 34.86], [-0.18, 2.24, 33.33], [-2.22, 2.85, 31.81], [1.75, 11.61, 28.59], [-0.31, 2.22, 27.12], [-2.35, 2.83, 25.56], [-2.94, 7.1, 41.23], [-1.34, 8.62, 39.69], [-3.38, 9.22, 38.17], [-3.0, 7.1, 34.86], [-1.39, 8.62, 33.33], [-3.43, 9.22, 31.81], [-3.1, 7.07, 28.61], [-1.52, 8.58, 27.1], [-3.56, 9.18, 25.55], [-5.37, 9.83, 41.23], [-3.77, 11.35, 39.69], [-5.8, 11.95, 38.17], [-5.43, 9.83, 34.86], [-3.82, 11.35, 33.33], [-5.86, 11.95, 31.81], [-5.55, 9.77, 28.61], [-3.95, 11.3, 27.15], [-5.99, 11.88, 25.56], [-7.8, 12.56, 41.23], [-6.2, 14.08, 39.69], [-8.23, 14.68, 38.17], [-7.85, 12.56, 34.86], [-6.25, 14.08, 33.33], [-8.28, 14.68, 31.81], [-7.97, 12.52, 28.6], [-6.36, 14.02, 27.12], [-8.38, 14.64, 25.54], [0.7, 8.01, 41.23], [2.3, 9.53, 39.69], [0.26, 10.13, 38.17], [0.64, 8.01, 34.86], [2.25, 9.53, 33.33], [0.21, 10.13, 31.81], [0.54, 7.99, 28.58], [2.13, 9.49, 27.09], [0.09, 10.12, 25.55]], "relaxed_positions_A": [[-7.28, 7.28, 6.77], [-5.46, 9.1, 6.84], [-5.46, 9.1, 9.32], [-7.28, 7.28, 9.32], [-7.28, 7.28, 11.9], [-5.46, 9.1, 11.9], [-5.46, 9.1, 14.48], [-7.28, 7.28, 14.48], [-7.28, 7.28, 17.05], [-5.46, 9.1, 17.05], [-5.46, 9.1, 19.63], [-7.28, 7.28, 19.64], [-7.29, 7.28, 22.17], [-5.46, 9.11, 22.12], [-7.28, 10.92, 6.77], [-5.46, 12.74, 6.84], [-5.46, 12.74, 9.32], [-7.28, 10.92, 9.32], [-7.28, 10.92, 11.9], [-5.46, 12.74, 11.9], [-5.46, 12.74, 14.48], [-7.28, 10.92, 14.48], [-7.28, 10.92, 17.05], [-5.46, 12.74, 17.05], [-5.46, 12.74, 19.63], [-7.28, 10.92, 19.65], [-7.28, 10.92, 22.18], [-5.45, 12.75, 22.11], [-7.28, 14.56, 6.77], [-5.46, 16.38, 6.84], [-5.46, 16.39, 9.32], [-7.28, 14.56, 9.32], [-7.28, 14.56, 11.9], [-5.46, 16.38, 11.9], [-5.46, 16.38, 14.48], [-7.28, 14.56, 14.48], [-7.28, 14.56, 17.05], [-5.46, 16.38, 17.05], [-5.46, 16.38, 19.62], [-7.28, 14.56, 19.65], [-7.28, 14.57, 22.17], [-5.46, 16.39, 22.1], [-3.64, 3.64, 6.77], [-1.82, 5.46, 6.84], [-1.82, 5.46, 9.32], [-3.64, 3.64, 9.32], [-3.64, 3.64, 11.9], [-1.82, 5.46, 11.9], [-1.82, 5.46, 14.48], [-3.64, 3.64, 14.48], [-3.64, 3.64, 17.05], [-1.82, 5.46, 17.05], [-1.82, 5.46, 19.63], [-3.64, 3.64, 19.65], [-3.64, 3.64, 22.17], [-1.83, 5.45, 22.12], [-3.64, 7.28, 6.77], [-1.82, 9.1, 6.84], [-1.82, 9.1, 9.32], [-3.64, 7.28, 9.32], [-3.64, 7.28, 11.9], [-1.82, 9.1, 11.9], [-1.82, 9.1, 14.48], [-3.64, 7.28, 14.48], [-3.64, 7.28, 17.05], [-1.82, 9.1, 17.05], [-1.82, 9.1, 19.63], [-3.64, 7.28, 19.66], [-3.64, 7.28, 22.18], [-1.82, 9.1, 22.11], [-3.64, 10.92, 6.77], [-1.82, 12.74, 6.84], [-1.82, 12.74, 9.32], [-3.64, 10.92, 9.32], [-3.64, 10.92, 11.9], [-1.82, 12.74, 11.9], [-1.82, 12.74, 14.48], [-3.64, 10.92, 14.48], [-3.64, 10.92, 17.05], [-1.82, 12.74, 17.05], [-1.82, 12.74, 19.63], [-3.64, 10.92, 19.65], [-3.64, 10.92, 22.18], [-1.81, 12.74, 22.1], [-3.64, 14.56, 6.77], [-5.46, 5.46, 6.84], [-5.46, 5.46, 9.32], [-3.64, 14.56, 9.32], [-3.64, 14.56, 11.9], [-5.46, 5.46, 11.9], [-5.46, 5.46, 14.48], [-3.64, 14.56, 14.48], [-3.64, 14.56, 17.05], [-5.46, 5.46, 17.05], [-5.46, 5.46, 19.63], [-3.64, 14.56, 19.65], [-3.64, 14.56, 22.17], [-5.47, 5.46, 22.1], [3.64, 10.92, 6.77], [-9.1, 9.1, 6.84], [-9.1, 9.1, 9.32], [-0.0, 0.0, 9.32], [0.0, 0.0, 11.9], [-9.1, 9.1, 11.9], [-9.1, 9.1, 14.48], [0.0, 0.0, 14.48], [0.0, 0.0, 17.05], [-9.1, 9.1, 17.05], [-9.1, 9.1, 19.63], [-10.92, 7.28, 19.64], [-10.92, 7.28, 22.15], [-9.1, 9.1, 22.11], [-0.0, 3.64, 6.77], [-9.1, 12.74, 6.84], [1.82, 5.46, 9.32], [-0.0, 3.64, 9.32], [0.0, 3.64, 11.9], [1.82, 5.46, 11.9], [1.82, 5.46, 14.48], [0.0, 3.64, 14.48], [0.0, 3.64, 17.05], [-9.1, 12.74, 17.05], [-9.1, 12.74, 19.63], [0.0, 3.64, 19.65], [-0.0, 3.64, 22.18], [-9.1, 12.74, 22.12], [-0.0, 7.28, 6.77], [1.82, 9.1, 6.84], [1.82, 9.1, 9.32], [-0.0, 7.28, 9.32], [0.0, 7.28, 11.9], [1.82, 9.1, 11.9], [1.82, 9.1, 14.48], [0.0, 7.28, 14.48], [0.0, 7.28, 17.05], [1.82, 9.1, 17.05], [1.82, 9.1, 19.62], [-0.0, 7.28, 19.65], [0.0, 7.28, 22.18], [1.82, 9.1, 22.1], [-0.0, 10.92, 6.77], [-1.82, 1.82, 6.84], [-1.82, 1.82, 9.32], [-0.0, 10.92, 9.32], [0.0, 10.92, 11.9], [-1.82, 1.82, 11.9], [-1.82, 1.82, 14.48], [0.0, 10.92, 14.48], [0.0, 10.92, 17.05], [-1.82, 1.82, 17.05], [-1.82, 1.82, 19.62], [0.0, 10.92, 19.64], [0.01, 10.92, 22.16], [-1.82, 1.81, 22.1], [-4.17, 3.43, 41.29], [-2.57, 4.94, 39.76], [-4.61, 5.55, 38.23], [-4.23, 3.42, 34.92], [-2.62, 4.94, 33.4], [-4.66, 5.54, 31.88], [-4.33, 3.42, 28.61], [-2.73, 4.93, 27.07], [-4.76, 5.54, 25.54], [-6.6, 6.16, 41.29], [-5.0, 7.67, 39.76], [-7.04, 8.28, 38.23], [-6.66, 6.15, 34.92], [-5.05, 7.67, 33.4], [-7.09, 8.28, 31.88], [-6.75, 6.15, 28.61], [-5.15, 7.66, 27.08], [-7.19, 8.27, 25.54], [-9.03, 8.89, 41.29], [-7.43, 10.4, 39.76], [-9.46, 11.01, 38.23], [-9.08, 8.88, 34.92], [-7.48, 10.4, 33.4], [-9.51, 11.01, 31.88], [-9.18, 8.88, 28.6], [-7.58, 10.4, 27.09], [-9.61, 11.0, 25.53], [-0.53, 4.34, 41.29], [1.07, 5.85, 39.76], [-0.97, 6.46, 38.23], [-0.59, 4.33, 34.92], [1.02, 5.85, 33.4], [-1.02, 6.45, 31.88], [-0.69, 4.34, 28.59], [0.91, 5.85, 27.06], [-1.12, 6.46, 25.53], [-1.75, 10.71, 41.29], [-0.15, 12.22, 39.76], [-2.18, 12.83, 38.23], [-1.8, 10.7, 34.92], [-0.2, 12.22, 33.4], [-2.23, 12.83, 31.88], [-1.9, 10.69, 28.61], [-0.31, 12.22, 27.08], [-2.35, 12.81, 25.55], [-4.17, 13.44, 41.29], [-2.57, 14.95, 39.76], [-4.61, 15.56, 38.23], [-4.23, 13.43, 34.92], [-2.62, 14.95, 33.4], [-4.66, 15.56, 31.88], [-4.34, 13.42, 28.62], [-2.73, 14.94, 27.09], [-4.75, 15.54, 25.54], [-6.6, 16.17, 41.29], [-8.64, 6.76, 39.76], [-10.68, 7.37, 38.23], [-6.66, 16.17, 34.92], [-8.69, 6.76, 33.4], [-10.73, 7.36, 31.88], [-6.75, 16.16, 28.59], [-8.78, 6.75, 27.08], [-10.83, 7.36, 25.55], [1.89, 11.62, 41.29], [-0.15, 2.21, 39.76], [-2.18, 2.82, 38.23], [1.84, 11.61, 34.92], [-0.2, 2.21, 33.4], [-2.23, 2.81, 31.88], [1.74, 11.62, 28.59], [-0.3, 2.22, 27.07], [-2.34, 2.82, 25.54], [-2.96, 7.07, 41.29], [-1.36, 8.58, 39.76], [-3.39, 9.19, 38.23], [-3.02, 7.06, 34.92], [-1.41, 8.58, 33.4], [-3.45, 9.19, 31.88], [-3.11, 7.06, 28.6], [-1.51, 8.58, 27.07], [-3.55, 9.18, 25.54], [-5.39, 9.8, 41.29], [-3.79, 11.31, 39.76], [-5.82, 11.92, 38.23], [-5.44, 9.79, 34.92], [-3.84, 11.31, 33.4], [-5.87, 11.92, 31.88], [-5.54, 9.78, 28.61], [-3.94, 11.3, 27.09], [-5.98, 11.89, 25.54], [-7.81, 12.53, 41.29], [-6.21, 14.04, 39.76], [-8.25, 14.65, 38.23], [-7.87, 12.52, 34.92], [-6.26, 14.04, 33.4], [-8.3, 14.65, 31.88], [-7.98, 12.53, 28.6], [-6.36, 14.03, 27.07], [-8.4, 14.65, 25.53], [0.68, 7.98, 41.29], [2.28, 9.49, 39.76], [0.25, 10.1, 38.23], [0.62, 7.97, 34.92], [2.23, 9.49, 33.4], [0.19, 10.1, 31.88], [0.54, 7.98, 28.59], [2.13, 9.49, 27.07], [0.09, 10.1, 25.54]], "largest_force_eV_per_A": 0.059}, "run_times": ["structure search with the learned potential PET-MAD and D3 (262 atoms): 234 s on 16 vCPUs (AMD EPYC).", "r²SCAN+rVV10 potentials and edges of a bulk crystal in our DFT code, 2 runs (2 to 3 atoms): 4 to 6 s each on 16 vCPUs (AMD EPYC, Intel Xeon).", "HSE06 band edges of a bulk crystal in our DFT code, 2 runs (2 to 3 atoms): 5 to 6 s each on 16 vCPUs (AMD EPYC, Intel Xeon).", "r²SCAN+rVV10 relaxation of a slab in our DFT code, 3 runs (108 to 262 atoms): 50 to 2,427 s each on 16 vCPUs (AMD EPYC, Intel Xeon).", "r²SCAN+rVV10 single point of a slab in our DFT code, 3 runs (108 to 262 atoms): 36 to 541 s each on 16 vCPUs (AMD EPYC)."]}